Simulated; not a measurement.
{"formula": "La2PtAl6Si4", "space_group": "R-3m", "property": "orbital make-up of the electronic states", "method": {"name": "r²SCAN, with Löwdin's projections of the states", "program": "our DFT code", "known_error": "In our tests on 61 crystals, our DFT code and VASP agreed within 0.05 eV on a centre and 1 point on a share nine times in ten, but another choice of orbitals often changes a share by 10 to 60% of itself, and typically moves a centre by 0.1 eV, or by 0.3 for an early metal's d and 0.7 for a metal's p."}, "notes": ["Our DFT code projects the states on free atoms' orbitals, made orthogonal by Löwdin's method, and our own script averages over energy, so counts and shares are approximate.", "A shell's centre is the mean energy of the middle 80% of its filled states, over all its element's atoms, and its marks are the means around their 10% and 90% points. Its count includes its share of the bonds, so a formally empty shell has one too.", "Energies are from the Fermi level, and states are counted down to −12 eV, or −17 for La 5d, Al 3p and Si 3p. A shell may have gaps between its marks, so its centre is a mean and needn't be a level. Weight in a distant band can pull a mark far out, and the centre too.", "Densities of states are of both spins, and are converged to about 5%, except beside narrow peaks and in dips. Those at the Fermi level are averaged over about 0.1 eV, so beside a steep edge they take in its tail.", "The rest of the states lies in shells that aren't named, such as most elements' outer s, or in no orbital, as between the atoms. Most metals' empty p shells aren't projected on, so their neighbours' counts and shares take in part of that weight.", "The d shell of La is wide enough to take in part of the neighbours' states, so its weight in the filled states and at the Fermi level can be too high.", "The f shell of La is empty in the free atom, so its count is mixed in from other states, and its weight in the filled states and at the Fermi level depends much on the projection.", "These states are calculated without spin–orbit coupling, which would split Pt 5d."], "structure": {"cell": {"a": 4.195, "c": 53.086}, "sites": [["La", "6c", 0, 0, 0.4326], ["Pt", "3a", 0, 0, 0], ["Al", "6c", 0, 0, 0.0476], ["Al", "6c", 0, 0, 0.1842], ["Al", "6c", 0, 0, 0.3193], ["Si", "6c", 0, 0, 0.1365], ["Si", "6c", 0, 0, 0.2695]], "relaxed_in": "r²SCAN", "starting_structure": "a guess, made by putting other elements into another crystal's structure, and relaxing or resizing it with learned potentials"}, "values": {"filled_shells": {"La 5d": {"electrons_per_atom": 2.2, "centre_eV": -2.74, "lower_mark_eV": -7.2, "upper_mark_eV": -0.6}, "La 4f": {"electrons_per_atom": 0.2, "centre_eV": -1.93, "lower_mark_eV": -5.1, "upper_mark_eV": -0.4}, "Pt 5d": {"electrons_per_atom": 9.0, "centre_eV": -4.69, "lower_mark_eV": -6.0, "upper_mark_eV": -2.9}, "Al 3p": {"electrons_per_atom": 1.9, "centre_eV": -4.3, "lower_mark_eV": -9.0, "upper_mark_eV": -1.1}, "Si 3p": {"electrons_per_atom": 3.1, "centre_eV": -3.04, "lower_mark_eV": -5.9, "upper_mark_eV": -1.3}}, "states_at_the_fermi_level_per_eV_per_atom": 0.24, "mean_states_per_eV_per_atom_in_ranges_from_the_fermi_level": {"−1.5 to 0 eV": 0.27, "−0.3 to 0 eV": 0.22, "0 to 0.3 eV": 0.29, "0 to 1.5 eV": 0.46}, "shares_at_the_fermi_level_percent": {"La 5d": 31, "Al 3p": 27, "Si 3p": 17, "La 4f": 4, "Pt 5d": 3, "the rest": 18}, "states_at_the_fermi_level_per_eV_per_atom_of_its_element": {"La 5d": 0.49, "La 4f": 0.064, "Pt 5d": 0.084, "Al 3p": 0.14, "Si 3p": 0.14}}, "ground_state": {"method": "r²SCAN", "program": "our DFT code", "energy_above_hull_meV_per_atom": 5, "magnetic_order": "none"}, "notes_on_the_results": {"notes": ["Within 1.5 eV of the Fermi level the density of states, per eV and atom and averaged over about 0.1 eV, is highest (0.90) at the upper end of that range. Within 1.5 eV of the Fermi level it is lowest (0.21) at −0.30 eV."]}, "run_times": {"this_property": ["Our DFT code, r²SCAN single point with density of states (13 atoms, 10×10×10 k-mesh, 18×18×18 k-mesh for the density of states): 58 s on 16 vCPUs (AMD EPYC)."]}}